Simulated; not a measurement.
{"series": "On surfaces of AlF₃, a metal atom takes 2 THF", "what_changes": "the face or the site", "about": "These values are gathered from the members' own records, and the series may have further members that aren't given here. A pair of members is compared in the methods that have both. The methods disagree on it if two put it in opposite orders, each by more than any stated margin, and it's otherwise too close to tell if one is within that margin. Signs are counted likewise. A percentage is null where the mean size is within the margin. Agreement between methods doesn't show that they're right.", "quantities": [{"quantity": "the energy to take up the last ligand, in eV", "methods_and_checks": ["A model of a step in thermal atomic layer etching. Materials and reagents are varied systematically, so this pair needn't be a known or workable etch. Each value is the energy of its equation's right side less the left, so a large positive one is a very unfavourable step. What isn't in square brackets is a gas. Each gas is the one written molecule, though some would condense or form dimers, as those of Al and Ga do strongly. Plane-wave PAW DFT, with no zero-point terms. Learned potentials proposed the structures, r²SCAN+rVV10 converged them, and any other method is a single point on those. RPBE has no dispersion term, so can put a state that dispersion binds, as it does a large adsorbed molecule, far too high. This sort of step hasn't been checked against measurements on surfaces. With two or more ligands on the atom, one search alone can miss a far lower form. "], "members": [{"member": "α-AlF₃(01-12) at its fivefold site", "note": "One of its states wasn't found as a sound minimum, though it may have one."}, {"member": "α-AlF₃(01-12) at its sixfold site", "note": "[Al with 1 THF] + THF → [Al with 2 THF]. With 1 THF, 1 of the surface's own F has gone to a new site, and that state's energy includes this, on which the methods can differ much. With 2 THF, the Al atom has moved 2.9 Å from its site, and is already partly removed. THF is tetrahydrofuran. By a learned potential, the surface with 2 THF on its Al atom is metastable by about 2.1 eV.", "r²SCAN+rVV10": -0.17, "HSE06-D3(BJ)": -0.14, "rev-vdW-DF2": -0.24, "RPBE": 0.17, "ωB97M-V": -0.22}, {"member": "α-AlF₃(01-12) with one added AlF₃ unit", "note": "[Al with 1 THF] + THF → [Al with 2 THF]. With 1 THF, 1 of the surface's own F has gone to a new site, and that state's energy includes this, on which the methods can differ much. THF is tetrahydrofuran. By a learned potential, the surface with 2 THF on its Al atom is metastable by about 1.2 eV.", "r²SCAN+rVV10": -1.63, "HSE06-D3(BJ)": -1.59, "rev-vdW-DF2": -1.5, "RPBE": -0.82, "ωB97M-V": -1.63}], "agreement": {"margin": 0.03, "all methods but RPBE": {"on_each_member's_sign": {"agree": 2, "disagree": 0}, "on_each_pair's_order": {"agree": 1, "disagree": 0}}, "all methods": {"on_each_member's_sign": {"agree": 1, "disagree": 1}, "on_each_pair's_order": {"agree": 1, "disagree": 0}}, "HSE06-D3(BJ) against r²SCAN+rVV10": {"on_each_member's_sign": {"agree": 2, "disagree": 0}, "on_each_pair's_order": {"agree": 1, "disagree": 0}, "mean_difference": 0.035, "mean_absolute_difference_as_percent_of_the_mean_size": 3.9, "mean_absolute_difference_in_changes_between_members_as_percent_of_their_mean_size": 0.7}, "rev-vdW-DF2 against r²SCAN+rVV10": {"on_each_member's_sign": {"agree": 2, "disagree": 0}, "on_each_pair's_order": {"agree": 1, "disagree": 0}, "mean_difference": 0.03, "mean_absolute_difference_as_percent_of_the_mean_size": 11.1, "mean_absolute_difference_in_changes_between_members_as_percent_of_their_mean_size": 13.7}, "ωB97M-V against r²SCAN+rVV10": {"on_each_member's_sign": {"agree": 2, "disagree": 0}, "on_each_pair's_order": {"agree": 1, "disagree": 0}, "mean_difference": -0.025, "mean_absolute_difference_as_percent_of_the_mean_size": 2.8, "mean_absolute_difference_in_changes_between_members_as_percent_of_their_mean_size": 3.4}, "RPBE against r²SCAN+rVV10": {"on_each_member's_sign": {"agree": 1, "disagree": 1}, "on_each_pair's_order": {"agree": 1, "disagree": 0}, "mean_difference": 0.575, "mean_absolute_difference_as_percent_of_the_mean_size": 63.9, "mean_absolute_difference_in_changes_between_members_as_percent_of_their_mean_size": 32.2}}}, {"quantity": "the energy for the atom to leave with its ligands, in eV", "methods_and_checks": ["A model of a step in thermal atomic layer etching. Materials and reagents are varied systematically, so this pair needn't be a known or workable etch. Each value is the energy of its equation's right side less the left, so a large positive one is a very unfavourable step. What isn't in square brackets is a gas. Each gas is the one written molecule, though some would condense or form dimers, as those of Al and Ga do strongly. Plane-wave PAW DFT, with no zero-point terms. Learned potentials proposed the structures, r²SCAN+rVV10 converged them, and any other method is a single point on those. RPBE has no dispersion term, so can put a state that dispersion binds, as it does a large adsorbed molecule, far too high. This sort of step hasn't been checked against measurements on surfaces. With two or more ligands on the atom, one search alone can miss a far lower form. "], "members": [{"member": "α-AlF₃(01-12) at its fivefold site", "note": "One of its states wasn't found as a sound minimum, though it may have one."}, {"member": "α-AlF₃(01-12) at its sixfold site", "note": "[Al with 2 THF] → [vacancy] + AlF₃(THF)₂. With 2 THF, the Al atom has moved 2.9 Å from its site, and is already partly removed. By a learned potential, the surface with 2 THF on its Al atom is metastable by about 2.1 eV. In r²SCAN+rVV10 the vacancy can heal by 0.8 eV.", "r²SCAN+rVV10": 5.16, "HSE06-D3(BJ)": 4.74, "rev-vdW-DF2": 4.39, "RPBE": 2.32, "ωB97M-V": 5.05}, {"member": "α-AlF₃(01-12) with one added AlF₃ unit", "note": "[Al with 2 THF] → [vacancy] + AlF₃(THF)₂. By a learned potential, the surface with 2 THF on its Al atom is metastable by about 1.2 eV.", "r²SCAN+rVV10": 3.67, "HSE06-D3(BJ)": 3.4, "rev-vdW-DF2": 3.15, "RPBE": 1.5, "ωB97M-V": 3.59}], "agreement": {"margin": 0.03, "all methods but RPBE": {"on_each_member's_sign": {"agree": 2, "disagree": 0}, "on_each_pair's_order": {"agree": 1, "disagree": 0}}, "all methods": {"on_each_member's_sign": {"agree": 2, "disagree": 0}, "on_each_pair's_order": {"agree": 1, "disagree": 0}}, "HSE06-D3(BJ) against r²SCAN+rVV10": {"on_each_member's_sign": {"agree": 2, "disagree": 0}, "on_each_pair's_order": {"agree": 1, "disagree": 0}, "mean_difference": -0.345, "mean_absolute_difference_as_percent_of_the_mean_size": 7.8, "mean_absolute_difference_in_changes_between_members_as_percent_of_their_mean_size": 10.1}, "rev-vdW-DF2 against r²SCAN+rVV10": {"on_each_member's_sign": {"agree": 2, "disagree": 0}, "on_each_pair's_order": {"agree": 1, "disagree": 0}, "mean_difference": -0.645, "mean_absolute_difference_as_percent_of_the_mean_size": 14.6, "mean_absolute_difference_in_changes_between_members_as_percent_of_their_mean_size": 16.8}, "ωB97M-V against r²SCAN+rVV10": {"on_each_member's_sign": {"agree": 2, "disagree": 0}, "on_each_pair's_order": {"agree": 1, "disagree": 0}, "mean_difference": -0.095, "mean_absolute_difference_as_percent_of_the_mean_size": 2.2, "mean_absolute_difference_in_changes_between_members_as_percent_of_their_mean_size": 2.0}, "RPBE against r²SCAN+rVV10": {"on_each_member's_sign": {"agree": 2, "disagree": 0}, "on_each_pair's_order": {"agree": 1, "disagree": 0}, "mean_difference": -2.5, "mean_absolute_difference_as_percent_of_the_mean_size": 56.7, "mean_absolute_difference_in_changes_between_members_as_percent_of_their_mean_size": 45.0}}}, {"quantity": "the energy of the whole removal from this site, in eV", "methods_and_checks": ["A model of a step in thermal atomic layer etching. Materials and reagents are varied systematically, so this pair needn't be a known or workable etch. Each value is the energy of its equation's right side less the left, so a large positive one is a very unfavourable step. What isn't in square brackets is a gas. Each gas is the one written molecule, though some would condense or form dimers, as those of Al and Ga do strongly. Plane-wave PAW DFT, with no zero-point terms. Learned potentials proposed the structures, r²SCAN+rVV10 converged them, and any other method is a single point on those. RPBE has no dispersion term, so can put a state that dispersion binds, as it does a large adsorbed molecule, far too high. This sort of step hasn't been checked against measurements on surfaces. With two or more ligands on the atom, one search alone can miss a far lower form. "], "members": [{"member": "α-AlF₃(01-12) at its fivefold site", "note": "[surface] + 2 THF → [vacancy] + AlF₃(THF)₂. In r²SCAN+rVV10 the vacancy can heal by 0.7 eV.", "r²SCAN+rVV10": 3.06, "HSE06-D3(BJ)": 2.88, "rev-vdW-DF2": 2.5, "RPBE": 1.83, "ωB97M-V": 2.92}, {"member": "α-AlF₃(01-12) at its sixfold site", "note": "[surface] + 2 THF → [vacancy] + AlF₃(THF)₂. In r²SCAN+rVV10 the vacancy can heal by 0.8 eV.", "r²SCAN+rVV10": 3.13, "HSE06-D3(BJ)": 2.95, "rev-vdW-DF2": 2.55, "RPBE": 1.91, "ωB97M-V": 2.98}, {"member": "α-AlF₃(01-12) with one added AlF₃ unit", "note": "[surface] + 2 THF → [vacancy] + AlF₃(THF)₂.", "r²SCAN+rVV10": 0.88, "HSE06-D3(BJ)": 0.84, "rev-vdW-DF2": 0.59, "RPBE": 0.41, "ωB97M-V": 0.78}], "agreement": {"margin": 0.03, "all methods but RPBE": {"on_each_member's_sign": {"agree": 3, "disagree": 0}, "on_each_pair's_order": {"agree": 3, "disagree": 0}}, "all methods": {"on_each_member's_sign": {"agree": 3, "disagree": 0}, "on_each_pair's_order": {"agree": 3, "disagree": 0}}, "HSE06-D3(BJ) against r²SCAN+rVV10": {"on_each_member's_sign": {"agree": 3, "disagree": 0}, "on_each_pair's_order": {"agree": 3, "disagree": 0}, "mean_difference": -0.133, "mean_absolute_difference_as_percent_of_the_mean_size": 5.7, "mean_absolute_difference_in_changes_between_members_as_percent_of_their_mean_size": 6.2}, "rev-vdW-DF2 against r²SCAN+rVV10": {"on_each_member's_sign": {"agree": 3, "disagree": 0}, "on_each_pair's_order": {"agree": 3, "disagree": 0}, "mean_difference": -0.477, "mean_absolute_difference_as_percent_of_the_mean_size": 20.2, "mean_absolute_difference_in_changes_between_members_as_percent_of_their_mean_size": 12.9}, "ωB97M-V against r²SCAN+rVV10": {"on_each_member's_sign": {"agree": 3, "disagree": 0}, "on_each_pair's_order": {"agree": 3, "disagree": 0}, "mean_difference": -0.13, "mean_absolute_difference_as_percent_of_the_mean_size": 5.5, "mean_absolute_difference_in_changes_between_members_as_percent_of_their_mean_size": 2.2}, "RPBE against r²SCAN+rVV10": {"on_each_member's_sign": {"agree": 3, "disagree": 0}, "on_each_pair's_order": {"agree": 3, "disagree": 0}, "mean_difference": -0.973, "mean_absolute_difference_as_percent_of_the_mean_size": 41.3, "mean_absolute_difference_in_changes_between_members_as_percent_of_their_mean_size": 33.8}}}]}